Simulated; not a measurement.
{"material": "P4mm BaTiO₃(110) on Pnma YScO₃(001)", "family": "junctions of semiconductors and insulators", "design": {"substrate": "YScO3", "film": "BaTiO3", "fit": 1}, "method": "One abrupt interface between two stoichiometric slabs in vacuum, at 0 K, with the film strained to the substrate. Indices are on the axes of each space group's standard setting. Each crystal was relaxed beforehand in r²SCAN+rVV10 in VASP. The learned potential PET-MAD ranked its faces and endings, and with D3 chose the arrangement, and but for magnetic metals and some other magnets set the film's thinning and inner displacements and each slab's far face, which DFT holds as they are. r²SCAN+rVV10 in our DFT code (PAW, 480 eV, dipole correction) relaxed up to 6 Å on each side of the interface, and the same atoms of each slab alone, for up to three pairs of endings. The values are those of the pair with the highest work of separation less the cost of its two cuts, which is the potential's less what the bare slabs gain in DFT. Band edges are those of the unstrained bulk crystals in HSE06, plus any spin–orbit shift from r²SCAN in VASP, lined up by the atoms' potentials in each slab's middle, and followed to the interface along any field there.", "check_against_measurements": {"summary": "The valence offsets were compared with published measurements on 103 pairs, whatever face was measured, and the conduction offsets on 40, many of them derived from measured gaps. They were 0.91 and 0.93 eV off (root mean square). Half of the valence offsets were within 0.38 eV, but 19 missed by over 1 eV, and the worst by 3.9 eV. Sorted afterwards, those with a face that is said to be made neutral by a partly filled plane, or with a warning of a field, did no better than predicting no change, and those with a gap of over 6 eV were about 1.2 eV off. The work and the dipole are unchecked. About a fifth of the library was added after this comparison: most of its magnets, ordered alloys and semimetals, every crystal of over 24 atoms, and those with Pr, Nd or a noble gas.", "properties": {"valence offset": {"bar": "missed, with a mean error in a change of 0.92 eV, against a bar of 0.35 and 1.76 for predicting no change", "least_change_taken_as_resolved": "0.95 eV"}, "conduction offset": {"bar": "missed, with a mean error in a change of 0.70 eV, against a bar of 0.35 and 1.42 for predicting no change", "least_change_taken_as_resolved": "0.95 eV"}}}, "warnings": ["Nothing tests how far the two crystals would react in time, or whether this interface could be grown. Other faces, endings or oxygen contents can give very different values."], "caution": "Some of these results are doubtful; see the notes after them.", "substrate": {"formula": "YScO3", "space_group": "Pnma", "lattice_lengths_A": [5.715, 7.888, 5.417], "face": "(001)", "cells_in_the_ending": 1, "outer_planes_before_relaxing": "O₂, O at 0.3 Å, Y₂Sc₂ at 1.0 Å, O at 1.7 Å", "on_the_relaxed_bare_face": "each element's outermost atom lies at a depth of 0.0 Å for O, 0.7 Å for Y and 0.8 Å for Sc", "hse06_gap_eV": 6.3, "r2scan_rvv10_gap_without_spin_orbit_coupling_eV": 5.03, "spin_orbit_coupling_included": true, "bare_ionisation_energy_eV": 6.72, "bare_electron_affinity_eV": 0.42}, "film": {"formula": "BaTiO3", "space_group": "P4mm", "lattice_lengths_A": [3.976, 3.976, 4.038], "face": "(110)", "cells_in_the_ending": 1, "outer_planes_before_relaxing": "O, BaTiO at 1.4 Å, O₂ at 2.8 Å (the cut goes through a plane of O₂, and leaves it partly filled, with O)", "on_the_relaxed_bare_face": "each element's outermost atom lies at a depth of 0.0 Å for O, 1.1 Å for Ba and 1.2 Å for Ti", "note": "The lattice lengths are the unstrained crystal's, and the bare levels the strained film's.", "hse06_gap_eV": 3.28, "r2scan_rvv10_gap_without_spin_orbit_coupling_eV": 2.21, "spin_orbit_coupling_included": true, "bare_ionisation_energy_eV": 6.9, "bare_electron_affinity_eV": 3.62}, "fit": "2 cells of BaTiO₃(110) on 1 of YScO₃(001), with [1-10] along [100], in 45.1 Å² and 140 atoms; the film is strained by +1.6% and −2.3% in the plane and +1.2% along its normal", "values": {"valence_offset_eV": -0.42, "conduction_offset_eV": -3.44, "work_of_separation_J_per_m2": 2.72, "shortest_distance_across_A": 2.05, "interface_dipole_eV": -0.25, "alignment": "staggered (type II), with the lower conduction edge in BaTiO₃ and the higher valence edge in YScO₃"}, "standard_errors": {}, "definitions": {"valence_offset_eV": "The film's valence edge less the substrate's.", "conduction_offset_eV": "The film's conduction edge less the substrate's.", "work_of_separation_J_per_m2": "The energy to part the interface into two relaxed slabs, with the film still strained.", "shortest_distance_across_A": "The shortest distance between an atom of the substrate and one of the film.", "interface_dipole_eV": "How far joining raises the film's levels against the substrate's, from where a common vacuum level puts them."}, "search": ["the learned potential PET-MAD, with D3's dispersion, relaxed 32 placings, and has a work of separation of 2.87 J/m² for this one", "YScO₃ ends, before relaxing and in one cell of its face, in O₂, O at 0.3 Å, Y₂Sc₂ at 1.0 Å, O at 1.7 Å", "BaTiO₃ ends, before relaxing and in one cell of its face, in O, BaTiO at 1.4 Å, O₂ at 2.8 Å (the cut goes through a plane of O₂, and leaves it partly filled, with O)"], "other_endings": [], "bonding": "shortest distance across 2.05 Å (Ti–O, the film's atom first); contacts within 1.17 times their covalent radii and 0.7 Å of both atoms' shortest: Ti–O 4.4 per nm² at 2.05–2.06 Å, O–Sc 4.4 per nm² at 2.13 Å, O–Y 8.9 per nm² at 2.34–2.80 Å, Ba–O 2.2 per nm² at 2.57 Å", "structure": {"cell_A": [[5.715, 0.0, 0.0], [0.0, 7.888, 0.0], [0.0, 0.0, 51.2]], "symbols": "O O O Y Sc Sc Y O O O O O O Y Sc Sc Y O O O O O O Y Sc Sc Y O O O O O O Y Sc Sc Y O O O O O O Y Sc Sc Y O O O O O O Y Sc Sc Y O O O O O O Y Sc Sc Y O O O O Ba Ti O O O Ba Ti O O O Ba Ti O O O Ba Ti O O O Ba Ti O O O Ba Ti O O O Ba Ti O O O Ba Ti O O O Ba Ti O O O Ba Ti O O O Ba Ti O O O Ba Ti O O O Ba Ti O O O Ba Ti O O", "substrate_atoms": 70, "positions_from_the_learned_potential_A": [[2.09, 3.76, 6.56], [2.09, 0.18, 6.56], [0.33, 5.92, 6.83], [3.08, 1.97, 7.3], [0.22, 7.85, 7.35], [0.22, 3.98, 7.34], [2.61, 5.92, 7.33], [5.35, 1.97, 7.59], [4.06, 4.49, 8.41], [4.07, 7.34, 8.42], [1.08, 4.36, 9.1], [1.09, 7.46, 9.1], [2.53, 1.97, 9.37], [5.36, 5.91, 9.88], [2.9, 7.87, 10.05], [2.9, 3.96, 10.05], [0.38, 1.97, 10.16], [3.2, 5.92, 10.75], [4.61, 3.38, 11.09], [4.61, 0.57, 11.09], [1.76, 3.41, 11.72], [1.76, 0.53, 11.72], [0.33, 5.92, 12.04], [3.22, 1.97, 12.64], [0.0, 0.0, 12.75], [0.0, 3.94, 12.75], [2.49, 5.92, 12.85], [5.39, 1.97, 13.45], [3.96, 4.48, 13.77], [3.96, 7.36, 13.77], [1.1, 4.48, 14.43], [1.1, 7.36, 14.43], [2.53, 1.97, 14.75], [5.35, 5.92, 15.35], [2.86, 0.0, 15.45], [2.86, 3.94, 15.45], [0.36, 1.97, 15.56], [3.18, 5.92, 16.16], [4.61, 3.41, 16.48], [4.61, 0.53, 16.48], [1.76, 3.41, 17.14], [1.76, 0.53, 17.14], [0.33, 5.92, 17.46], [3.22, 1.97, 18.06], [0.0, 0.0, 18.16], [0.0, 3.94, 18.16], [2.49, 5.92, 18.27], [5.39, 1.97, 18.86], [3.96, 4.48, 19.19], [3.96, 7.36, 19.19], [1.14, 4.5, 19.81], [1.14, 7.33, 19.81], [2.54, 1.97, 20.17], [5.34, 5.91, 20.78], [2.86, 0.0, 20.88], [2.86, 3.94, 20.87], [0.37, 1.97, 20.98], [3.16, 5.92, 21.67], [4.73, 3.62, 21.71], [4.74, 0.32, 21.71], [1.75, 3.38, 22.54], [1.76, 0.56, 22.54], [0.32, 5.91, 23.03], [2.97, 1.97, 23.8], [5.64, 0.02, 23.48], [5.63, 3.92, 23.48], [2.52, 5.91, 23.76], [5.21, 1.97, 23.88], [3.87, 4.23, 24.72], [3.88, 7.6, 24.73], [1.22, 7.88, 44.64], [5.51, 5.91, 43.59], [2.43, 7.88, 43.4], [2.83, 1.96, 43.49], [4.24, 7.87, 42.1], [1.31, 7.87, 41.98], [2.66, 5.91, 40.59], [5.41, 0.02, 40.66], [5.58, 1.95, 40.65], [1.32, 7.87, 39.17], [4.18, 7.87, 39.24], [5.5, 5.92, 37.78], [2.55, 0.03, 37.78], [2.75, 1.94, 37.78], [4.18, 7.87, 36.32], [1.32, 7.87, 36.39], [2.64, 5.92, 34.94], [5.41, 0.03, 34.94], [5.61, 1.94, 34.94], [1.32, 7.87, 33.48], [4.18, 7.87, 33.55], [5.5, 5.92, 32.09], [2.55, 0.03, 32.09], [2.75, 1.94, 32.09], [4.19, 7.86, 30.6], [1.32, 7.87, 30.69], [2.65, 5.91, 29.26], [5.45, 0.02, 29.24], [5.6, 1.96, 29.27], [1.36, 0.06, 27.8], [4.21, 0.04, 27.81], [5.46, 5.91, 26.44], [2.6, 7.83, 26.37], [2.76, 1.97, 26.1], [1.26, 7.67, 25.11], [1.22, 3.93, 44.64], [5.51, 1.96, 43.59], [2.43, 3.94, 43.4], [2.83, 5.9, 43.49], [4.24, 3.93, 42.1], [1.31, 3.93, 41.98], [2.66, 1.97, 40.59], [5.41, 3.96, 40.66], [5.58, 5.89, 40.65], [1.32, 3.93, 39.17], [4.18, 3.93, 39.24], [5.5, 1.98, 37.78], [2.55, 3.97, 37.78], [2.75, 5.88, 37.78], [4.18, 3.93, 36.32], [1.32, 3.93, 36.39], [2.64, 1.98, 34.94], [5.41, 3.97, 34.94], [5.61, 5.88, 34.94], [1.32, 3.93, 33.48], [4.18, 3.93, 33.55], [5.5, 1.98, 32.09], [2.55, 3.97, 32.09], [2.75, 5.88, 32.09], [4.19, 3.94, 30.6], [1.32, 3.94, 30.69], [2.67, 1.97, 29.25], [5.45, 3.94, 29.24], [5.6, 5.9, 29.19], [1.37, 3.87, 27.8], [4.21, 3.88, 27.8], [5.57, 1.96, 26.45], [2.6, 3.99, 26.37], [2.73, 5.91, 26.52], [1.26, 4.14, 25.11]], "relaxed_positions_A": [[2.09, 3.76, 6.56], [2.09, 0.18, 6.56], [0.33, 5.92, 6.83], [3.08, 1.97, 7.3], [0.22, 7.85, 7.35], [0.22, 3.98, 7.34], [2.61, 5.92, 7.33], [5.35, 1.97, 7.59], [4.06, 4.49, 8.41], [4.07, 7.34, 8.42], [1.08, 4.36, 9.1], [1.09, 7.46, 9.1], [2.53, 1.97, 9.37], [5.36, 5.91, 9.88], [2.9, 7.87, 10.05], [2.9, 3.96, 10.05], [0.38, 1.97, 10.16], [3.2, 5.92, 10.75], [4.61, 3.38, 11.09], [4.61, 0.57, 11.09], [1.76, 3.41, 11.72], [1.76, 0.53, 11.72], [0.33, 5.92, 12.04], [3.22, 1.97, 12.64], [0.0, 0.0, 12.75], [0.0, 3.94, 12.75], [2.49, 5.92, 12.85], [5.39, 1.97, 13.45], [3.96, 4.48, 13.77], [3.96, 7.36, 13.77], [1.1, 4.48, 14.43], [1.1, 7.36, 14.43], [2.53, 1.97, 14.75], [5.35, 5.92, 15.35], [2.86, 0.0, 15.45], [2.86, 3.94, 15.45], [0.36, 1.97, 15.56], [3.18, 5.92, 16.16], [4.61, 3.41, 16.48], [4.61, 0.53, 16.48], [1.76, 3.41, 17.14], [1.76, 0.53, 17.14], [0.33, 5.92, 17.46], [3.22, 1.97, 18.06], [0.0, 0.0, 18.16], [0.0, 3.94, 18.16], [2.49, 5.92, 18.27], [5.39, 1.97, 18.86], [3.96, 4.48, 19.19], [3.96, 7.36, 19.19], [1.13, 4.5, 19.83], [1.13, 7.34, 19.83], [2.54, 1.97, 20.18], [5.34, 5.92, 20.77], [2.86, 0.0, 20.87], [2.86, 3.94, 20.87], [0.37, 1.97, 20.97], [3.16, 5.92, 21.67], [4.72, 3.6, 21.73], [4.73, 0.34, 21.73], [1.76, 3.4, 22.55], [1.76, 0.55, 22.56], [0.31, 5.91, 23.03], [3.0, 1.97, 23.77], [5.65, 0.02, 23.48], [5.65, 3.92, 23.48], [2.52, 5.91, 23.75], [5.24, 1.97, 23.91], [3.87, 4.22, 24.74], [3.87, 7.6, 24.75], [1.25, 7.88, 44.64], [5.54, 5.91, 43.58], [2.46, 7.89, 43.39], [2.86, 1.96, 43.48], [4.27, 7.88, 42.09], [1.33, 7.88, 41.97], [2.68, 5.92, 40.58], [5.43, 0.02, 40.65], [5.61, 1.95, 40.64], [1.35, 7.87, 39.16], [4.2, 7.87, 39.23], [5.53, 5.92, 37.77], [2.58, 0.03, 37.77], [2.78, 1.94, 37.77], [4.21, 7.87, 36.32], [1.35, 7.87, 36.39], [2.67, 5.92, 34.93], [5.44, 0.03, 34.93], [5.64, 1.94, 34.93], [1.35, 7.87, 33.47], [4.2, 7.87, 33.54], [5.53, 5.92, 32.08], [2.58, 0.03, 32.08], [2.78, 1.94, 32.08], [4.21, 7.87, 30.61], [1.34, 7.87, 30.7], [2.67, 5.92, 29.25], [5.47, 0.02, 29.23], [5.61, 1.96, 29.28], [1.36, 0.06, 27.82], [4.22, 0.05, 27.81], [5.47, 5.91, 26.44], [2.61, 7.83, 26.35], [2.76, 1.97, 26.09], [1.26, 7.66, 25.12], [1.25, 3.94, 44.64], [5.54, 1.97, 43.58], [2.46, 3.94, 43.39], [2.86, 5.91, 43.48], [4.27, 3.93, 42.09], [1.33, 3.93, 41.97], [2.68, 1.97, 40.58], [5.43, 3.97, 40.65], [5.61, 5.89, 40.64], [1.35, 3.93, 39.16], [4.2, 3.93, 39.23], [5.53, 1.98, 37.77], [2.58, 3.98, 37.77], [2.78, 5.89, 37.77], [4.21, 3.93, 36.32], [1.35, 3.93, 36.39], [2.67, 1.98, 34.93], [5.44, 3.98, 34.93], [5.64, 5.89, 34.93], [1.35, 3.93, 33.47], [4.2, 3.93, 33.54], [5.53, 1.98, 32.08], [2.58, 3.98, 32.08], [2.78, 5.89, 32.08], [4.21, 3.94, 30.61], [1.34, 3.94, 30.7], [2.69, 1.97, 29.24], [5.47, 3.94, 29.23], [5.61, 5.9, 29.2], [1.36, 3.87, 27.82], [4.22, 3.88, 27.81], [5.59, 1.97, 26.45], [2.61, 4.0, 26.35], [2.74, 5.91, 26.54], [1.26, 4.16, 25.12]], "largest_force_eV_per_A": 0.033}, "notes_on_the_results": {"warnings": ["In the slab of BaTiO₃, the elements' potentials have shifted from the bulk's by amounts that differ by 0.32 eV, and their mean places its edges.", "BaTiO₃'s bare levels, and so the dipole, are those of its partly filled plane, and may be far from a real surface's. So may the line-up, where the crystals hardly bond."]}, "run_times": ["structure search with the learned potential PET-MAD and D3 (140 atoms): 298 s on 16 vCPUs (AMD EPYC).", "r²SCAN+rVV10 potentials and edges of a bulk crystal in our DFT code, 2 runs (5 to 20 atoms): 7 to 13 s each on 16 vCPUs (AMD EPYC, Intel Xeon).", "HSE06 band edges of a bulk crystal in our DFT code (20 atoms): 14 s on 60 vCPUs (AMD EPYC).", "HSE06 band edges of a bulk crystal in our DFT code (5 atoms): 14 s on 16 vCPUs (Intel Xeon).", "r²SCAN+rVV10 relaxation of a slab in our DFT code, 3 runs (70 to 140 atoms): 53 to 290 s each on 16 vCPUs (AMD EPYC).", "r²SCAN+rVV10 single point of a slab in our DFT code, 3 runs (70 to 140 atoms): 39 to 133 s each on 16 vCPUs (AMD EPYC, Intel Xeon)."]}